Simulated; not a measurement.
{"material": "Pnnm InS(010) on Cmc2₁ Mg₂PN₃(100)", "family": "junctions of semiconductors and insulators", "design": {"substrate": "Mg2PN3", "film": "InS", "fit": 1}, "method": "One abrupt interface between two stoichiometric slabs in vacuum, at 0 K, with the film strained to the substrate. Indices are on the axes of each space group's standard setting. Each crystal was relaxed beforehand in r²SCAN+rVV10 in VASP. The learned potential PET-MAD ranked its faces and endings, and with D3 chose the arrangement, and but for magnetic metals and some other magnets set the film's thinning and inner displacements and each slab's far face, which DFT holds as they are. r²SCAN+rVV10 in our DFT code (PAW, 480 eV, dipole correction) relaxed up to 6 Å on each side of the interface, and the same atoms of each slab alone, for up to three pairs of endings. The values are those of the pair with the highest work of separation less the cost of its two cuts, which is the potential's less what the bare slabs gain in DFT. Band edges are those of the unstrained bulk crystals in HSE06, plus any spin–orbit shift from r²SCAN in VASP, lined up by the atoms' potentials in each slab's middle, and followed to the interface along any field there.", "check_against_measurements": {"summary": "The valence offsets were compared with published measurements on 103 pairs, whatever face was measured, and the conduction offsets on 40, many of them derived from measured gaps. They were 0.91 and 0.93 eV off (root mean square). Half of the valence offsets were within 0.38 eV, but 19 missed by over 1 eV, and the worst by 3.9 eV. Sorted afterwards, those with a face that is said to be made neutral by a partly filled plane, or with a warning of a field, did no better than predicting no change, and those with a gap of over 6 eV were about 1.2 eV off. The work and the dipole are unchecked. About a fifth of the library was added after this comparison: most of its magnets, ordered alloys and semimetals, every crystal of over 24 atoms, and those with Pr, Nd or a noble gas.", "properties": {"valence offset": {"bar": "missed, with a mean error in a change of 0.92 eV, against a bar of 0.35 and 1.76 for predicting no change", "least_change_taken_as_resolved": "0.95 eV"}, "conduction offset": {"bar": "missed, with a mean error in a change of 0.70 eV, against a bar of 0.35 and 1.42 for predicting no change", "least_change_taken_as_resolved": "0.95 eV"}}}, "warnings": ["Nothing tests how far the two crystals would react in time, or whether this interface could be grown. Other faces, endings or oxygen contents can give very different values."], "caution": "Some of these results are doubtful; see the notes after them.", "substrate": {"formula": "Mg2PN3", "space_group": "Cmc2_1", "lattice_lengths_A": [9.699, 5.637, 4.687], "face": "(100)", "cells_in_the_ending": 1, "outer_planes_before_relaxing": "Mg₂N₂, P₂N₂ at 1.6 Å, Mg₂N₂ at 3.1 Å", "on_the_relaxed_bare_face": "each element's outermost atom lies at a depth of 0.0 Å for Mg, 0.1 Å for N and 1.5 Å for P", "hse06_gap_eV": 5.15, "r2scan_rvv10_gap_without_spin_orbit_coupling_eV": 4.32, "spin_orbit_coupling_included": false, "bare_ionisation_energy_eV": 4.45, "bare_electron_affinity_eV": -0.7}, "film": {"formula": "InS", "space_group": "Pnnm", "lattice_lengths_A": [4.488, 10.7, 3.954], "face": "(010)", "cells_in_the_ending": 1, "outer_planes_before_relaxing": "S, In at 0.4 Å, In at 2.9 Å", "on_the_relaxed_bare_face": "each element's outermost atom lies at a depth of 0.0 Å for S and 1.4 Å for In", "note": "The lattice lengths are the unstrained crystal's, and the bare levels the strained film's.", "hse06_gap_eV": 1.89, "r2scan_rvv10_gap_without_spin_orbit_coupling_eV": 1.48, "spin_orbit_coupling_included": true, "bare_ionisation_energy_eV": 6.98, "bare_electron_affinity_eV": 5.09}, "fit": "3 cells of InS(010) on 2 of Mg₂PN₃(100), with [100] along [001], in 52.8 Å² and 156 atoms; the film is strained by +4.4% and −5.0% in the plane and −0.3% along its normal", "values": {"valence_offset_eV": -0.29, "conduction_offset_eV": -3.55, "work_of_separation_J_per_m2": 0.57, "shortest_distance_across_A": 2.44, "interface_dipole_eV": 2.24, "alignment": "staggered (type II), with the lower conduction edge in InS and the higher valence edge in Mg₂PN₃"}, "standard_errors": {}, "definitions": {"valence_offset_eV": "The film's valence edge less the substrate's.", "conduction_offset_eV": "The film's conduction edge less the substrate's.", "work_of_separation_J_per_m2": "The energy to part the interface into two relaxed slabs, with the film still strained.", "shortest_distance_across_A": "The shortest distance between an atom of the substrate and one of the film.", "interface_dipole_eV": "How far joining raises the film's levels against the substrate's, from where a common vacuum level puts them."}, "search": ["the learned potential PET-MAD, with D3's dispersion, relaxed 32 placings, and has a work of separation of 0.75 J/m² for this one", "Mg₂PN₃ ends, before relaxing and in one cell of its face, in Mg₂N₂, P₂N₂ at 1.6 Å, Mg₂N₂ at 3.1 Å", "InS ends, before relaxing and in one cell of its face, in S, In at 0.4 Å, In at 2.9 Å"], "other_endings": [], "bonding": "shortest distance across 2.44 Å (S–Mg, the film's atom first); contacts within 1.17 times their covalent radii and 0.7 Å of both atoms' shortest: S–Mg 5.7 per nm² at 2.44–2.60 Å", "structure": {"cell_A": [[4.687, 0.0, 0.0], [0.0, 11.274, 0.0], [0.0, 0.0, 60.48]], "symbols": "Mg Mg N N P P N N N N Mg Mg Mg Mg N N P P N N N N Mg Mg Mg Mg N N P P N N N N Mg Mg Mg Mg N N P P N N N N Mg Mg Mg Mg N N P P N N N N Mg Mg Mg Mg N N P P N N N N Mg Mg Mg Mg N N P P N N N N Mg Mg Mg Mg N N P P N N N N Mg Mg S In In S S In In S S In In S S In In S S In In S S In In S S In In S S In In S S In In S S In In S S In In S S In In S S In In S S In In S S In In S", "substrate_atoms": 96, "positions_from_the_learned_potential_A": [[2.38, 1.9, 7.42], [0.04, 3.74, 7.42], [4.47, 1.73, 7.53], [2.13, 3.91, 7.53], [2.45, 4.71, 8.9], [0.1, 0.93, 8.89], [4.11, 5.02, 8.92], [1.77, 0.61, 8.92], [2.11, 3.92, 10.28], [4.46, 1.71, 10.28], [4.68, 3.76, 10.51], [2.33, 1.88, 10.51], [2.34, 4.7, 12.19], [4.68, 0.94, 12.19], [4.45, 4.53, 12.41], [2.11, 1.11, 12.41], [2.44, 1.91, 13.77], [0.1, 3.73, 13.77], [4.11, 2.2, 13.77], [1.76, 3.44, 13.77], [2.11, 1.11, 15.13], [4.45, 4.53, 15.13], [4.68, 0.94, 15.36], [2.34, 4.7, 15.36], [2.34, 1.88, 17.03], [4.68, 3.75, 17.03], [4.45, 1.71, 17.26], [2.11, 3.93, 17.26], [2.44, 4.72, 18.62], [0.1, 0.91, 18.62], [4.11, 5.02, 18.62], [1.76, 0.62, 18.62], [2.11, 3.93, 19.98], [4.45, 1.71, 19.98], [4.67, 3.76, 20.24], [2.33, 1.88, 20.22], [2.32, 4.71, 21.95], [4.67, 0.9, 21.89], [4.45, 4.52, 22.12], [2.09, 1.08, 22.06], [2.41, 1.85, 23.46], [0.07, 3.71, 23.51], [4.08, 2.16, 23.43], [1.74, 3.4, 23.47], [2.07, 1.02, 24.79], [4.42, 4.46, 24.86], [4.63, 0.89, 24.99], [2.32, 4.56, 25.16], [2.38, 7.53, 7.42], [0.04, 9.38, 7.42], [4.47, 7.37, 7.53], [2.13, 9.55, 7.53], [2.45, 10.34, 8.9], [0.1, 6.57, 8.89], [4.11, 10.66, 8.92], [1.77, 6.25, 8.92], [2.11, 9.56, 10.28], [4.46, 7.35, 10.28], [4.68, 9.4, 10.51], [2.33, 7.51, 10.51], [2.34, 10.34, 12.19], [4.68, 6.57, 12.19], [4.45, 10.16, 12.41], [2.11, 6.75, 12.41], [2.44, 7.54, 13.77], [0.1, 9.37, 13.77], [4.11, 7.84, 13.77], [1.76, 9.08, 13.77], [2.11, 6.75, 15.13], [4.45, 10.16, 15.13], [4.68, 6.57, 15.36], [2.34, 10.34, 15.36], [2.34, 7.52, 17.03], [4.68, 9.39, 17.03], [4.45, 7.35, 17.26], [2.11, 9.56, 17.26], [2.44, 10.36, 18.62], [0.1, 6.55, 18.62], [4.11, 10.65, 18.62], [1.76, 6.26, 18.62], [2.11, 9.56, 19.98], [4.45, 7.35, 19.98], [4.67, 9.39, 20.24], [2.34, 7.52, 20.21], [2.32, 10.3, 21.96], [4.67, 6.57, 21.91], [4.44, 10.13, 22.13], [2.1, 6.76, 22.05], [2.41, 7.46, 23.49], [0.07, 9.33, 23.54], [4.08, 7.79, 23.49], [1.74, 9.02, 23.53], [2.06, 6.56, 24.74], [4.41, 10.14, 24.88], [4.68, 6.5, 25.03], [2.3, 10.26, 25.17], [2.65, 7.13, 53.06], [3.72, 5.25, 51.99], [0.52, 5.28, 49.66], [2.18, 7.16, 49.33], [4.53, 5.28, 47.24], [2.87, 7.16, 46.87], [1.72, 7.23, 44.34], [0.06, 5.36, 43.97], [2.41, 7.24, 41.91], [4.07, 5.36, 41.54], [0.53, 5.28, 39.0], [2.19, 7.16, 38.64], [4.53, 5.28, 36.57], [2.87, 7.16, 36.2], [1.72, 7.23, 33.67], [0.06, 5.36, 33.3], [2.38, 7.24, 31.17], [3.99, 5.3, 30.94], [0.57, 5.31, 28.55], [4.16, 7.13, 27.35], [2.65, 10.88, 53.06], [3.72, 9.0, 51.99], [0.52, 9.04, 49.66], [2.18, 10.92, 49.33], [4.53, 9.04, 47.24], [2.87, 10.92, 46.87], [1.72, 10.99, 44.34], [0.06, 9.12, 43.97], [2.41, 11.0, 41.91], [4.07, 9.11, 41.54], [0.53, 9.04, 39.0], [2.19, 10.91, 38.64], [4.53, 9.04, 36.57], [2.87, 10.92, 36.2], [1.72, 10.99, 33.67], [0.06, 9.12, 33.3], [2.4, 11.05, 31.25], [4.04, 9.18, 30.89], [0.12, 9.32, 28.25], [2.26, 10.5, 27.7], [2.65, 3.37, 53.06], [3.72, 1.49, 51.99], [0.52, 1.52, 49.66], [2.18, 3.4, 49.33], [4.53, 1.52, 47.24], [2.87, 3.4, 46.87], [1.72, 3.47, 44.34], [0.06, 1.6, 43.97], [2.41, 3.48, 41.91], [4.07, 1.6, 41.54], [0.53, 1.52, 39.0], [2.19, 3.4, 38.64], [4.53, 1.52, 36.57], [2.87, 3.4, 36.2], [1.72, 3.47, 33.67], [0.06, 1.6, 33.3], [2.41, 3.41, 31.25], [4.28, 1.58, 30.72], [0.7, 1.69, 27.78], [2.28, 3.84, 27.67]], "relaxed_positions_A": [[2.38, 1.9, 7.42], [0.04, 3.74, 7.42], [4.47, 1.73, 7.53], [2.13, 3.91, 7.53], [2.45, 4.71, 8.9], [0.1, 0.93, 8.89], [4.11, 5.02, 8.92], [1.77, 0.61, 8.92], [2.11, 3.92, 10.28], [4.46, 1.71, 10.28], [4.68, 3.76, 10.51], [2.33, 1.88, 10.51], [2.34, 4.7, 12.19], [4.68, 0.94, 12.19], [4.45, 4.53, 12.41], [2.11, 1.11, 12.41], [2.44, 1.91, 13.77], [0.1, 3.73, 13.77], [4.11, 2.2, 13.77], [1.76, 3.44, 13.77], [2.11, 1.11, 15.13], [4.45, 4.53, 15.13], [4.68, 0.94, 15.36], [2.34, 4.7, 15.36], [2.34, 1.88, 17.03], [4.68, 3.75, 17.03], [4.45, 1.71, 17.26], [2.11, 3.93, 17.26], [2.44, 4.72, 18.62], [0.1, 0.91, 18.62], [4.11, 5.02, 18.62], [1.76, 0.62, 18.62], [2.11, 3.93, 19.98], [4.45, 1.71, 19.98], [4.67, 3.76, 20.22], [2.33, 1.88, 20.21], [2.32, 4.71, 21.91], [4.67, 0.91, 21.87], [4.46, 4.53, 22.13], [2.1, 1.08, 22.1], [2.43, 1.88, 23.47], [0.09, 3.72, 23.5], [4.09, 2.17, 23.44], [1.76, 3.41, 23.47], [2.09, 1.07, 24.83], [4.45, 4.46, 24.88], [4.66, 0.9, 24.96], [2.35, 4.58, 25.14], [2.38, 7.53, 7.42], [0.04, 9.38, 7.42], [4.47, 7.37, 7.53], [2.13, 9.55, 7.53], [2.45, 10.34, 8.9], [0.1, 6.57, 8.89], [4.11, 10.66, 8.92], [1.77, 6.25, 8.92], [2.11, 9.56, 10.28], [4.46, 7.35, 10.28], [4.68, 9.4, 10.51], [2.33, 7.51, 10.51], [2.34, 10.34, 12.19], [4.68, 6.57, 12.19], [4.45, 10.16, 12.41], [2.11, 6.75, 12.41], [2.44, 7.54, 13.77], [0.1, 9.37, 13.77], [4.11, 7.84, 13.77], [1.76, 9.08, 13.77], [2.11, 6.75, 15.13], [4.45, 10.16, 15.13], [4.68, 6.57, 15.36], [2.34, 10.34, 15.36], [2.34, 7.52, 17.03], [4.68, 9.39, 17.03], [4.45, 7.35, 17.26], [2.11, 9.56, 17.26], [2.44, 10.36, 18.62], [0.1, 6.55, 18.62], [4.11, 10.65, 18.62], [1.76, 6.26, 18.62], [2.11, 9.56, 19.98], [4.45, 7.35, 19.98], [4.67, 9.39, 20.22], [2.34, 7.52, 20.18], [2.32, 10.29, 21.93], [4.67, 6.59, 21.89], [4.46, 10.13, 22.15], [2.11, 6.78, 22.07], [2.43, 7.49, 23.49], [0.09, 9.35, 23.55], [4.09, 7.81, 23.51], [1.75, 9.04, 23.55], [2.07, 6.58, 24.74], [4.44, 10.15, 24.9], [4.7, 6.5, 25.02], [2.33, 10.3, 25.15], [2.72, 7.1, 53.05], [3.79, 5.22, 51.98], [0.59, 5.26, 49.65], [2.25, 7.13, 49.32], [4.6, 5.25, 47.23], [2.94, 7.13, 46.86], [1.79, 7.21, 44.32], [0.13, 5.33, 43.95], [2.48, 7.21, 41.9], [4.14, 5.33, 41.53], [0.6, 5.25, 38.99], [2.26, 7.13, 38.63], [4.6, 5.25, 36.56], [2.94, 7.13, 36.19], [1.79, 7.21, 33.66], [0.13, 5.33, 33.29], [2.44, 7.22, 31.17], [4.06, 5.29, 30.93], [0.49, 5.23, 28.47], [4.11, 7.12, 27.31], [2.72, 10.86, 53.05], [3.79, 8.98, 51.98], [0.59, 9.01, 49.65], [2.25, 10.89, 49.32], [4.6, 9.01, 47.23], [2.94, 10.89, 46.86], [1.79, 10.96, 44.32], [0.13, 9.09, 43.95], [2.48, 10.97, 41.9], [4.14, 9.09, 41.53], [0.6, 9.01, 38.99], [2.26, 10.89, 38.63], [4.6, 9.01, 36.56], [2.94, 10.89, 36.19], [1.79, 10.96, 33.66], [0.13, 9.09, 33.29], [2.48, 11.04, 31.21], [4.13, 9.13, 30.87], [0.13, 9.31, 28.19], [2.3, 10.56, 27.68], [2.72, 3.34, 53.05], [3.79, 1.46, 51.98], [0.59, 1.5, 49.65], [2.25, 3.37, 49.32], [4.6, 1.49, 47.23], [2.94, 3.38, 46.86], [1.79, 3.45, 44.32], [0.13, 1.57, 43.95], [2.48, 3.46, 41.9], [4.14, 1.57, 41.53], [0.6, 1.49, 38.99], [2.26, 3.37, 38.63], [4.6, 1.49, 36.56], [2.94, 3.38, 36.19], [1.79, 3.45, 33.66], [0.13, 1.57, 33.29], [2.47, 3.36, 31.21], [4.3, 1.56, 30.8], [1.09, 1.6, 28.15], [2.34, 3.82, 27.62]], "largest_force_eV_per_A": 0.063}, "notes_on_the_results": {"warnings": ["The joined cell has next to no gap in r²SCAN, so the offsets depend on how the states there are filled.", "The joined cell has rearranged, moving an atom of S in InS by 2.9 Å, and another search could end elsewhere.", "Alone, the slab of InS has rearranged, moving an atom of S by 1.3 Å. Its bare levels are that slab's, and the work is measured against it."]}, "run_times": ["structure search with the learned potential PET-MAD and D3 (156 atoms): 310 s on 16 vCPUs (AMD EPYC).", "r²SCAN+rVV10 potentials and edges of a bulk crystal in our DFT code, 2 runs (8 to 12 atoms): 10 to 14 s each on 16 vCPUs (Intel Xeon).", "HSE06 band edges of a bulk crystal in our DFT code, 2 runs (8 to 12 atoms): 8 to 14 s each on 16 vCPUs (AMD EPYC).", "r²SCAN+rVV10 relaxation of a slab in our DFT code, 3 runs (60 to 156 atoms): 45 to 975 s each on 16 vCPUs (AMD EPYC).", "r²SCAN+rVV10 single point of a slab in our DFT code, 3 runs (60 to 156 atoms): 43 to 193 s each on 16 vCPUs (AMD EPYC)."]}